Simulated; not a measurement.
{"material": "I-4m2 KGa₃(110) on P-3m1 Ag₂BaS₂(0001)", "family": "junctions of semiconductors and insulators", "design": {"substrate": "Ag2BaS2", "film": "KGa3", "fit": 1}, "method": "One abrupt interface between two stoichiometric slabs in vacuum, at 0 K, with the film strained to the substrate. Indices are on the axes of each space group's standard setting. Each crystal was relaxed beforehand in r²SCAN+rVV10 in VASP. The learned potential PET-MAD ranked its faces and endings, and with D3 chose the arrangement, and but for magnetic metals and some other magnets set the film's thinning and inner displacements and each slab's far face, which DFT holds as they are. r²SCAN+rVV10 in our DFT code (PAW, 480 eV, dipole correction) relaxed up to 6 Å on each side of the interface, and the same atoms of each slab alone, for up to three pairs of endings. The values are those of the pair with the highest work of separation less the cost of its two cuts, which is the potential's less what the bare slabs gain in DFT. Band edges are those of the unstrained bulk crystals in HSE06, plus any spin–orbit shift from r²SCAN in VASP, lined up by the atoms' potentials in each slab's middle, and followed to the interface along any field there.", "check_against_measurements": {"summary": "The valence offsets were compared with published measurements on 103 pairs, whatever face was measured, and the conduction offsets on 40, many of them derived from measured gaps. They were 0.91 and 0.93 eV off (root mean square). Half of the valence offsets were within 0.38 eV, but 19 missed by over 1 eV, and the worst by 3.9 eV. Sorted afterwards, those with a face that is said to be made neutral by a partly filled plane, or with a warning of a field, did no better than predicting no change, and those with a gap of over 6 eV were about 1.2 eV off. The work and the dipole are unchecked. About a fifth of the library was added after this comparison: most of its magnets, ordered alloys and semimetals, every crystal of over 24 atoms, and those with Pr, Nd or a noble gas.", "properties": {"valence offset": {"bar": "missed, with a mean error in a change of 0.92 eV, against a bar of 0.35 and 1.76 for predicting no change", "least_change_taken_as_resolved": "0.95 eV"}, "conduction offset": {"bar": "missed, with a mean error in a change of 0.70 eV, against a bar of 0.35 and 1.42 for predicting no change", "least_change_taken_as_resolved": "0.95 eV"}}}, "known_limit": "Our DFT code often warns that a k-mesh, which is shifted off Γ, lacks the crystal's symmetry. For 107 bulk crystals with that warning, the HSE06 gaps were within 0.1 eV of VASP's. Its effect on the slabs is untested.", "warnings": ["Nothing tests how far the two crystals would react in time, or whether this interface could be grown. Other faces, endings or oxygen contents can give very different values."], "caution": "Some of these results are doubtful; see the notes after them.", "substrate": {"formula": "Ag2BaS2", "space_group": "P-3m1", "lattice_lengths_A": [4.353, 4.353, 7.203], "face": "(0001)", "cells_in_the_ending": 1, "outer_planes_before_relaxing": "Ag, S at 0.9 Å, Ba at 2.7 Å", "on_the_relaxed_bare_face": "each element's outermost atom lies at a depth of 0.0 Å for Ag, 0.5 Å for S and 2.4 Å for Ba", "hse06_gap_eV": 1.99, "r2scan_rvv10_gap_without_spin_orbit_coupling_eV": 1.36, "spin_orbit_coupling_included": true, "bare_ionisation_energy_eV": 5.6, "bare_electron_affinity_eV": 3.61}, "film": {"formula": "KGa3", "space_group": "I-4m2", "lattice_lengths_A": [6.18, 6.18, 14.661], "face": "(110)", "cells_in_the_ending": 1, "outer_planes_before_relaxing": "K, Ga₂ at 0.8 Å, Ga₂ at 1.3 Å, KGa at 2.2 Å (the cut goes through a plane of K₂, and leaves it partly filled, with K)", "on_the_relaxed_bare_face": "each element's outermost atom lies at a depth of 0.0 Å for K and 1.1 Å for Ga", "note": "The lattice lengths are the unstrained crystal's, and the bare levels the strained film's.", "hse06_gap_eV": 0.52, "r2scan_rvv10_gap_without_spin_orbit_coupling_eV": 0.38, "spin_orbit_coupling_included": true, "bare_ionisation_energy_eV": 3.06, "bare_electron_affinity_eV": 2.54}, "fit": "1 cell of KGa₃(110) on 4 of Ag₂BaS₂(0001), with [1-10] along [11-20], in 65.6 Å² and 152 atoms; the film is strained by +2.8% and −0.4% in the plane and −1.1% along its normal", "values": {"valence_offset_eV": 1.03, "conduction_offset_eV": -0.44, "work_of_separation_J_per_m2": 1.08, "shortest_distance_across_A": 2.49, "interface_dipole_eV": -1.51, "alignment": "straddling (type I), with the lower conduction edge in KGa₃ and the higher valence edge in KGa₃"}, "standard_errors": {}, "definitions": {"valence_offset_eV": "The film's valence edge less the substrate's.", "conduction_offset_eV": "The film's conduction edge less the substrate's.", "work_of_separation_J_per_m2": "The energy to part the interface into two relaxed slabs, with the film still strained.", "shortest_distance_across_A": "The shortest distance between an atom of the substrate and one of the film.", "interface_dipole_eV": "How far joining raises the film's levels against the substrate's, from where a common vacuum level puts them."}, "search": ["the learned potential PET-MAD, with D3's dispersion, relaxed 32 placings, and has a work of separation of 1.07 J/m² for this one", "Ag₂BaS₂ ends, before relaxing and in one cell of its face, in Ag, S at 0.9 Å, Ba at 2.7 Å", "KGa₃ ends, before relaxing and in one cell of its face, in K, Ga₂ at 0.8 Å, Ga₂ at 1.3 Å, KGa at 2.2 Å (the cut goes through a plane of K₂, and leaves it partly filled, with K)"], "other_endings": [], "bonding": "shortest distance across 2.49 Å (Ga–S, the film's atom first); contacts within 1.17 times their covalent radii and 0.7 Å of both atoms' shortest: Ga–S 1.5 per nm² at 2.49 Å, Ga–Ag 10.7 per nm² at 2.56–2.70 Å, K–S 3.0 per nm² at 3.03–3.12 Å", "structure": {"cell_A": [[8.705, 0.0, 0.0], [-4.353, 7.539, 0.0], [0.0, 0.0, 67.2]], "symbols": "Ag S Ba S Ag Ag S Ba S Ag Ag S Ba S Ag Ag S Ba S Ag Ag S Ba S Ag Ag S Ba S Ag Ag S Ba S Ag Ag S Ba S Ag Ag S Ba S Ag Ag S Ba S Ag Ag S Ba S Ag Ag S Ba S Ag Ag S Ba S Ag Ag S Ba S Ag Ag S Ba S Ag Ag S Ba S Ag K Ga Ga Ga Ga K Ga Ga Ga Ga Ga K K Ga Ga Ga Ga K Ga Ga Ga Ga Ga K K Ga Ga Ga Ga K Ga Ga Ga Ga Ga K K Ga Ga Ga Ga K Ga Ga Ga Ga Ga K K Ga Ga Ga Ga K Ga Ga Ga Ga Ga K K Ga Ga Ga Ga K Ga Ga Ga Ga Ga K", "substrate_atoms": 80, "positions_from_the_learned_potential_A": [[2.18, 1.26, 6.65], [0.0, 2.51, 7.12], [0.0, 0.0, 9.05], [2.18, 1.26, 10.89], [0.0, 2.51, 11.78], [2.18, 1.26, 13.56], [0.0, 2.51, 14.43], [0.0, 0.0, 16.27], [2.18, 1.26, 18.11], [0.0, 2.51, 18.98], [2.18, 1.26, 20.76], [0.0, 2.51, 21.63], [0.0, 0.0, 23.47], [2.18, 1.26, 25.32], [0.0, 2.51, 26.18], [2.18, 1.26, 27.96], [-0.02, 2.48, 28.82], [0.01, 0.02, 30.8], [2.28, 1.2, 32.8], [0.18, 2.96, 33.74], [0.0, 5.02, 6.65], [-2.17, 6.28, 7.12], [-2.17, 3.77, 9.05], [0.0, 5.02, 10.89], [-2.18, 6.28, 11.78], [0.0, 5.03, 13.56], [-2.18, 6.28, 14.43], [6.53, 3.77, 16.27], [0.0, 5.03, 18.11], [-2.18, 6.28, 18.98], [0.0, 5.03, 20.76], [-2.18, 6.28, 21.63], [6.53, 3.77, 23.47], [0.0, 5.03, 25.32], [-2.18, 6.28, 26.18], [0.0, 5.03, 27.96], [-2.16, 6.33, 28.88], [6.5, 3.77, 30.62], [-0.02, 5.02, 32.27], [7.92, 0.38, 34.51], [6.53, 1.26, 6.65], [4.35, 2.51, 7.12], [4.35, 0.0, 9.05], [6.53, 1.26, 10.89], [4.35, 2.51, 11.78], [6.53, 1.26, 13.56], [4.35, 2.51, 14.43], [4.35, 0.0, 16.27], [6.53, 1.26, 18.11], [4.35, 2.51, 18.98], [6.53, 1.26, 20.76], [4.35, 2.51, 21.63], [4.35, 0.0, 23.47], [6.53, 1.26, 25.32], [4.35, 2.51, 26.18], [6.53, 1.26, 27.96], [4.36, 2.49, 28.8], [4.4, 0.05, 30.76], [6.6, 1.46, 32.74], [4.45, 2.63, 33.56], [4.35, 5.02, 6.65], [2.18, 6.28, 7.12], [2.18, 3.77, 9.05], [4.36, 5.02, 10.89], [2.18, 6.28, 11.78], [4.35, 5.03, 13.56], [2.18, 6.28, 14.43], [2.18, 3.77, 16.27], [4.35, 5.03, 18.11], [2.18, 6.28, 18.98], [4.35, 5.03, 20.76], [2.18, 6.28, 21.63], [2.18, 3.77, 23.47], [4.35, 5.03, 25.32], [2.18, 6.28, 26.18], [4.35, 5.03, 27.96], [2.19, 6.29, 28.88], [2.17, 3.69, 30.6], [4.26, 4.97, 32.39], [2.01, 5.6, 33.61], [-1.72, 3.46, 60.55], [1.69, 5.54, 59.59], [3.69, 1.94, 59.57], [1.48, 3.09, 59.22], [3.9, 4.39, 59.25], [-3.73, 7.47, 58.77], [0.51, 7.51, 58.61], [5.75, 4.22, 57.44], [-0.34, 3.22, 57.43], [6.18, 1.64, 57.2], [-0.76, 5.79, 57.2], [2.66, 1.82, 56.16], [2.76, 5.66, 56.19], [-2.46, 5.82, 55.38], [-0.83, 1.62, 55.36], [5.79, 3.21, 54.96], [-0.38, 4.23, 54.95], [0.53, 7.49, 54.06], [-3.82, 7.49, 54.04], [1.45, 4.16, 53.19], [3.98, 3.28, 53.19], [1.91, 1.62, 52.74], [3.51, 5.82, 52.74], [7.12, 1.89, 51.92], [-1.69, 5.55, 51.91], [1.75, 5.77, 51.05], [3.67, 1.68, 51.05], [1.44, 3.21, 50.63], [3.98, 4.23, 50.62], [-3.82, 7.49, 49.74], [0.53, 7.49, 49.72], [5.8, 4.16, 48.87], [-0.38, 3.28, 48.87], [6.27, 1.62, 48.42], [-0.85, 5.82, 48.42], [2.76, 1.89, 47.6], [2.66, 5.55, 47.59], [-2.6, 5.77, 46.73], [-0.68, 1.68, 46.73], [5.79, 3.21, 46.31], [-0.38, 4.23, 46.3], [0.53, 7.49, 45.42], [-3.82, 7.49, 45.4], [1.45, 4.16, 44.55], [3.98, 3.28, 44.55], [1.91, 1.62, 44.1], [3.51, 5.82, 44.1], [7.12, 1.89, 43.27], [-1.69, 5.55, 43.27], [1.75, 5.77, 42.4], [3.67, 1.68, 42.4], [1.44, 3.21, 41.99], [3.98, 4.23, 41.98], [-3.82, 7.49, 41.1], [0.53, 7.49, 41.07], [5.79, 4.17, 40.22], [-0.37, 3.28, 40.19], [6.29, 1.58, 39.77], [-0.85, 5.84, 39.77], [2.75, 1.74, 38.9], [2.59, 5.53, 38.99], [-2.58, 5.75, 38.0], [-0.71, 1.68, 37.99], [5.73, 3.15, 37.73], [-0.44, 4.23, 37.62], [4.95, 0.08, 36.09], [0.64, 0.02, 36.69], [1.33, 4.17, 35.85], [3.92, 3.22, 36.04], [1.94, 1.69, 35.21], [3.48, 5.61, 35.71], [-2.13, 5.52, 34.41]], "relaxed_positions_A": [[2.18, 1.26, 6.65], [0.0, 2.51, 7.12], [0.0, 0.0, 9.05], [2.18, 1.26, 10.89], [0.0, 2.51, 11.78], [2.18, 1.26, 13.56], [0.0, 2.51, 14.43], [0.0, 0.0, 16.27], [2.18, 1.26, 18.11], [0.0, 2.51, 18.98], [2.18, 1.26, 20.76], [0.0, 2.51, 21.63], [0.0, 0.0, 23.47], [2.18, 1.26, 25.32], [0.0, 2.51, 26.18], [2.18, 1.26, 27.96], [-0.02, 2.49, 28.81], [0.01, 0.02, 30.75], [2.25, 1.2, 32.79], [0.16, 2.9, 33.71], [0.0, 5.02, 6.65], [-2.17, 6.28, 7.12], [-2.17, 3.77, 9.05], [0.0, 5.02, 10.89], [-2.18, 6.28, 11.78], [0.0, 5.03, 13.56], [-2.18, 6.28, 14.43], [6.53, 3.77, 16.27], [0.0, 5.03, 18.11], [-2.18, 6.28, 18.98], [0.0, 5.03, 20.76], [-2.18, 6.28, 21.63], [6.53, 3.77, 23.47], [0.0, 5.03, 25.32], [-2.18, 6.28, 26.18], [0.0, 5.03, 27.96], [-2.16, 6.32, 28.87], [6.5, 3.77, 30.62], [-0.01, 5.0, 32.29], [7.89, 0.36, 34.55], [6.53, 1.26, 6.65], [4.35, 2.51, 7.12], [4.35, 0.0, 9.05], [6.53, 1.26, 10.89], [4.35, 2.51, 11.78], [6.53, 1.26, 13.56], [4.35, 2.51, 14.43], [4.35, 0.0, 16.27], [6.53, 1.26, 18.11], [4.35, 2.51, 18.98], [6.53, 1.26, 20.76], [4.35, 2.51, 21.63], [4.35, 0.0, 23.47], [6.53, 1.26, 25.32], [4.35, 2.51, 26.18], [6.53, 1.26, 27.96], [4.36, 2.49, 28.8], [4.4, 0.04, 30.75], [6.61, 1.41, 32.73], [4.46, 2.63, 33.49], [4.35, 5.02, 6.65], [2.18, 6.28, 7.12], [2.18, 3.77, 9.05], [4.36, 5.02, 10.89], [2.18, 6.28, 11.78], [4.35, 5.03, 13.56], [2.18, 6.28, 14.43], [2.18, 3.77, 16.27], [4.35, 5.03, 18.11], [2.18, 6.28, 18.98], [4.35, 5.03, 20.76], [2.18, 6.28, 21.63], [2.18, 3.77, 23.47], [4.35, 5.03, 25.32], [2.18, 6.28, 26.18], [4.35, 5.03, 27.96], [2.19, 6.29, 28.86], [2.18, 3.7, 30.6], [4.27, 5.01, 32.37], [2.01, 5.6, 33.62], [-1.72, 3.48, 60.56], [1.69, 5.56, 59.6], [3.69, 1.95, 59.58], [1.48, 3.11, 59.23], [3.91, 4.4, 59.26], [-3.73, 7.49, 58.79], [0.51, 7.52, 58.62], [5.75, 4.23, 57.45], [-0.34, 3.23, 57.44], [6.18, 1.66, 57.21], [-0.76, 5.8, 57.21], [2.66, 1.84, 56.17], [2.76, 5.68, 56.2], [-2.46, 5.84, 55.39], [-0.83, 1.63, 55.37], [5.79, 3.23, 54.97], [-0.38, 4.24, 54.96], [0.53, 7.5, 54.07], [-3.82, 7.5, 54.05], [1.45, 4.18, 53.2], [3.98, 3.29, 53.2], [1.91, 1.63, 52.75], [3.51, 5.84, 52.76], [7.12, 1.91, 51.93], [-1.69, 5.57, 51.93], [1.76, 5.78, 51.06], [3.67, 1.69, 51.06], [1.44, 3.23, 50.64], [3.98, 4.24, 50.64], [-3.82, 7.5, 49.75], [0.53, 7.5, 49.73], [5.8, 4.18, 48.88], [-0.38, 3.29, 48.88], [6.27, 1.63, 48.43], [-0.84, 5.84, 48.43], [2.76, 1.91, 47.61], [2.66, 5.57, 47.6], [-2.6, 5.78, 46.74], [-0.68, 1.69, 46.74], [5.79, 3.23, 46.32], [-0.38, 4.24, 46.31], [0.53, 7.5, 45.43], [-3.82, 7.5, 45.41], [1.45, 4.18, 44.56], [3.98, 3.29, 44.56], [1.91, 1.63, 44.11], [3.51, 5.84, 44.11], [7.12, 1.91, 43.28], [-1.69, 5.57, 43.28], [1.76, 5.78, 42.42], [3.67, 1.69, 42.42], [1.44, 3.23, 42.0], [3.98, 4.24, 41.99], [-3.82, 7.5, 41.11], [0.53, 7.5, 41.09], [5.78, 4.16, 40.24], [-0.36, 3.31, 40.21], [6.31, 1.58, 39.8], [-0.87, 5.87, 39.78], [2.76, 1.77, 38.87], [2.56, 5.56, 38.97], [-2.6, 5.79, 38.04], [-0.72, 1.67, 38.01], [5.71, 3.21, 37.74], [-0.45, 4.21, 37.61], [4.96, 0.08, 36.12], [0.63, 0.03, 36.71], [1.29, 4.17, 35.8], [3.97, 3.2, 35.98], [1.98, 1.69, 35.21], [3.49, 5.56, 35.71], [-2.13, 5.51, 34.4]], "largest_force_eV_per_A": 0.021}, "notes_on_the_results": {"warnings": ["Alone, the slab of KGa₃ has states deep in its gap, as a face that isn't fully reconstructed does. Its bare levels, the dipole and the work may therefore be far from a real surface's, and so may the line-up where the crystals hardly bond.", "The joined cell has next to no gap in r²SCAN, so the offsets depend on how the states there are filled.", "The joined cell has rearranged, moving an atom of Ag in Ag₂BaS₂ by 3.6 Å, and another search could end elsewhere.", "The crystals have begun to react or mix, and the values include that. These atoms have lost at least half of their shortest bonds to their own crystal, and are bonded to the other: 1 Ag of Ag₂BaS₂ (from S to Ga).", "Alone, the slab of KGa₃ has rearranged, moving an atom of K by 1.5 Å. Its bare levels are that slab's, and the work is measured against it."]}, "run_times": ["structure search with the learned potential PET-MAD and D3 (152 atoms): 241 s on 16 vCPUs (AMD EPYC).", "r²SCAN+rVV10 potentials and edges of a bulk crystal in our DFT code, 2 runs (5 to 12 atoms): 6 to 23 s each on 16 vCPUs (AMD EPYC, Intel Xeon).", "HSE06 band edges of a bulk crystal in our DFT code, 2 runs (5 to 12 atoms): 7 to 25 s each on 16 vCPUs (AMD EPYC, Intel Xeon).", "r²SCAN+rVV10 relaxation of a slab in our DFT code, 3 runs (72 to 152 atoms): 24 to 279 s each on 16 vCPUs (AMD EPYC, Intel Xeon).", "r²SCAN+rVV10 single point of a slab in our DFT code (152 atoms): 175 s on 60 vCPUs (AMD EPYC).", "r²SCAN+rVV10 single point of a slab in our DFT code, 2 runs (72 to 80 atoms): 48 to 69 s each on 16 vCPUs (AMD EPYC)."]}